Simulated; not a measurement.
{"reaction": "TaF5 + BBr3 → TaBrF4 + BBr2F", "what": "Exchange of ligands in the gas: F on Ta changes places with Br on the B of BBr3.", "about": "One reaction of two uncharged molecules in the gas. The first is a precursor for atomic layer or chemical vapour deposition, a fragment of one or the product of its earlier exchanges, and the other a co-reactant, etchant, by-product or radical that it may meet. Such reactions run where doses overlap, and are only analogues of those on a surface. The reaction was listed by rule, so the same pair may react faster in another way, and its molecules may never have been made. Each is taken as a monomer, though some, such as BH3 and many of Al's, dimerise. Formulas show which atoms are joined, and no multiple bonds.", "method": {"program": "PySCF 2.15.1, in Gaussian basis sets with density fitting. Elements beyond Kr have scalar-relativistic core potentials, and lighter ones no relativity.", "search": "The learned potential OrbMol-v2 searched each molecule's shapes, conformers and spins. It sought the path from random guesses with the bonds half made, and by drawing the free molecules together, and followed each saddle down on both sides. Isomers of one complex are taken to interconvert freely.", "structures": "The lowest few forms of each molecule and the lowest path's saddles were relaxed in ωB97X-D3(BJ), in def2-TZVP with def2-SVP on C and H. So were that path's intermediates, and the reactants' complex and the deepest one where the potential binds them by over 34 kJ/mol, in one whole spin. That functional also gave the harmonic vibrations (by finite differences), the dipoles, the Mayer bond orders and the Hirshfeld charges, whose free atoms are spherical, spin-restricted Hartree–Fock ones.", "energies": "Single points on those structures in def2-TZVPD, with no counterpoise correction. ωB97M-V is the main method, and each molecule has the spin that is lowest in it. Open shells are unrestricted, and so is a singlet saddle, pair's complex or molecule with a partly filled d shell, where ωB97X-D3(BJ) finds that lower. Those states were tested for stability only in that functional, from which the others start. The d⁰ molecules of Cr, Ru and Os were tested too, unless a doubt says otherwise, but are taken as open shells only where all four functionals prefer that by 8 kJ/mol or more, since exact exchange favours it. Other singlet molecules are restricted and untested. r²SCAN has no exact exchange, and usually puts barriers too low. Spin–orbit coupling is left out, but for the levels of free O, OH and halogen atoms, which are from separate first-order PBE0 runs in our DFT code.", "CCSD(T)": "On restricted Hartree–Fock orbitals with a frozen core, in def2-TZVPP, plus MP2's change on going to def2-QZVPP. It isn't extrapolated to a complete basis. Transition metals' outer s and p shells, and the d shells of Ga to Br and In to I, are correlated in these valence bases with no counterpoise correction, which overbinds their saddles and complexes (by up to 26 kJ/mol, or 39%, in a few tests in MP2).", "thermal_terms": "Ideal gases at 1 bar, of rigid rotors with unscaled harmonic vibrations, each in one conformer. The entropy of modes under about 100 cm⁻¹ is damped by Grimme's formula. All the methods share these terms.", "rates": "Transition-state theory from the free reactants over each saddle, with Eckart's tunnelling. That is in series with their meeting, as hard spheres 5 Å across, and with the products' parting, by detailed balance with such a meeting (or for a single product, with its falling apart at kT/h). They're forward rates, in the limit of high pressure, with any complex in a steady state. An error of 10 kJ/mol changes one eightfold at 300 °C. The shared entropies' error can be tenfold too, and isn't in the spread."}, "known_errors": ["Against measurements on small molecules, ωB97M-V missed three of our five marks. Its reaction enthalpies are off by 7 kJ/mol on average (8%) in 27 cases with no transition metal, which passed, and by 20 (24%) in 14 with one, which missed. Its 16 rates of abstraction are off threefold on average, which passed. Its 12 other rates are off twentyfold, and their changes between like cases by 106%, which missed. The worst are its only two of transition metals: Ti(NMe2)4 with NH3 is ten million times too slow, for no known reason, and Fe(CO)4 with H2, which changes spin, 20,000 times too fast. Its 20 activation energies are off by 7 kJ/mol (42%), which missed. In that order CCSD(T), which lacks that Ti case, is off by 6%, 16%, elevenfold, eightfold and 21%. Four more cases have no calculated rate. Nearly all the rates are of silanes and germanes, and none is of Mo, W, Ru, Rh or Ir, nor of an exchange between centres, a silylation, an addition to an oxo or a transfer of O.", "In 47 random cases with a rate, most of them small, a separate search from other random starts gave one over ten times higher in 1 (2%), by 300,000 times, and over ten times lower in 2.", "DFT refines only the potential's lowest saddle for a stage, unless that fails. "], "molecules": {"TaF5": {"spin": "singlet", "reacting_bonds": ["Ta–F 1.85 Å, order 1.07"], "charges_e": ["Ta +1.04"], "dipole_D": 0.01, "symmetry_number": 6}, "BBr3": {"spin": "singlet", "reacting_bonds": ["B–Br 1.89 Å, order 1.38"], "charges_e": ["B +0.09"], "dipole_D": 0.0, "symmetry_number": 6}, "TaBrF4": {"spin": "singlet", "reacting_bonds": ["Ta–Br 2.41 Å, order 1.18"], "charges_e": ["Ta +0.90"], "dipole_D": 0.88, "symmetry_number": 2}, "BBr2F": {"spin": "singlet", "reacting_bonds": ["B–F 1.31 Å, order 1.29"], "charges_e": ["B +0.20"], "dipole_D": 0.29, "symmetry_number": 2}}, "reaction_enthalpy_at_298_K_kJ_mol": {"ωB97M-V": -35.6, "PW6B95-D3(BJ)": -39.2, "PBE0-D3(BJ)": -35.1, "r²SCAN-D4": -36.0, "CCSD(T)": -31.8, "range": "7.4 kJ/mol, 21% of their mean size", "signs": "agree"}, "of_which_zero_point_kJ_mol": 1.9, "reaction_entropy_at_298_K_J_mol_K": 16.5, "ωB97M-V_reaction_free_energy_at_1_bar_kJ_mol": {"100 °C": -41.7, "200 °C": -43.1, "300 °C": -44.5, "400 °C": -45.9}, "paths": [{"whole_spin": "singlet", "tries": 216, "path": "The lowest found. A lower one may exist.", "stages": [{"saddle_between": "the reactants' complex and an intermediate with both the old and the new bonds, by descents in DFT", "imaginary_mode_cm-1": "215i", "enthalpy_over_the_free_reactants_at_298_K_kJ_mol": {"ωB97M-V": -13.6, "PW6B95-D3(BJ)": -8.2, "PBE0-D3(BJ)": -4.2, "r²SCAN-D4": -7.0, "CCSD(T)": -12.5, "range": "9.4 kJ/mol, 103% of their mean size", "signs": "agree"}, "of_which_zero_point_kJ_mol": 0.7, "entropy_at_298_K_J_mol_K": -168.4, "parting": ["Ta–F 1.95 Å, order 0.78", "B–Br 1.99 Å, order 1.00"], "forming": ["Ta–Br 2.79 Å, order 0.42", "B–F 2.05 Å, order 0.24"], "charge_on_the_first_reactants_atoms_e": -0.12, "structure_Å": "Ta 0.00 0.00 0.00; F 1.39 -1.11 -0.47; F 0.43 1.58 -0.87; F -1.07 -1.18 1.12; F 0.77 0.62 1.59; F -1.14 -0.51 -1.40; Br -2.21 1.48 0.85; B -2.74 -0.20 1.80; Br -4.08 -1.24 0.97; Br -2.41 -0.25 3.66"}]}], "rates": {"°C": [100, 200, 300, 400], "log10_rate_constant_cm3_per_molecule_and_s": {"ωB97M-V": [-13.4, -13.7, -13.9, -14.0], "PW6B95-D3(BJ)": [-14.2, -14.3, -14.4, -14.4], "PBE0-D3(BJ)": [-14.7, -14.8, -14.8, -14.7], "r²SCAN-D4": [-14.3, -14.4, -14.5, -14.5], "CCSD(T)": [-13.6, -13.8, -14.0, -14.1], "range": [1.3, 1.1, 0.9, 0.7]}, "ωB97M-V_log10_chance_per_collision": [-3.7, -4.1, -4.3, -4.4], "ωB97M-V_limited_at_300_°C_by": "a saddle", "ωB97M-V_tunnelling_factor_at_the_highest_saddle": [1.0, 1.0, 1.0, 1.0]}, "doubts": ["Some of these results are doubtful; see the notes after them."], "notes_on_the_results": {"doubts": ["In DFT the singlet path stops at an intermediate, and the rest of the way wasn't followed, so a higher saddle may have been missed.", "Its highest saddle lies below the free reactants in electronic energy, where transition-state theory overstates the rate. No barrier was sought on the way into the complex before it."]}, "run_times": ["search over shapes, conformers and spins, with the learned potential OrbMol-v2, 4 runs (4 to 6 atoms): 14 to 23 s each on 4 vCPUs (AMD EPYC, Intel Xeon).", "ωB97X-D3(BJ) relaxations and vibrations, and single points in four functionals, in PySCF, 4 runs (4 to 6 atoms): 109 to 641 s each on 8 vCPUs (AMD EPYC, Intel Xeon).", "search for a reaction's path, with the learned potential OrbMol-v2, 2 runs (10 atoms): 177 to 376 s each on 16 vCPUs (AMD EPYC, Intel Xeon).", "ωB97X-D3(BJ) saddle search and vibrations, and single points in four functionals, in PySCF (10 atoms): 2,941 s on 16 vCPUs (AMD EPYC).", "CCSD(T) in a triple-zeta basis, and MP2 in that and a quadruple-zeta one, in PySCF (10 atoms): 10,472 s on 32 vCPUs (AMD EPYC).", "CCSD(T) in a triple-zeta basis, and MP2 in that and a quadruple-zeta one, in PySCF, 3 runs (4 to 6 atoms): 74 to 641 s each on 8 vCPUs (AMD EPYC).", "CCSD(T) in a triple-zeta basis, and MP2 in that and a quadruple-zeta one, in PySCF (6 atoms): 525 s on 16 vCPUs (AMD EPYC)."]}